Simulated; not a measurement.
{"property": "local vibrational modes of a defect", "host": "Hf₀.₅Zr₀.₅O₂ in hafnia's polar orthorhombic form, with Hf and Zr in alternate (001) planes", "formula": "HfZrO4", "defect": "Al on a site of Zr paired with N on a site of O", "symbol": "Al_Zr–N_O", "charge": "+3", "space_group_of_the_host": "Pc", "series": ["Local modes of N on a site of O paired with another defect, in Hf₀.₅Zr₀.₅O₂ in hafnia's polar orthorhombic form, with Hf and Zr in alternate (001) planes", "Local modes of Al_Zr–N_O in Hf₀.₅Zr₀.₅O₂ in hafnia's polar orthorhombic form, with Hf and Zr in alternate (001) planes, by charge", "Local modes of Al_Zr–N_O(+3) across hosts"], "method": "Every value is calculated by DFT, and not measured, in the plane-wave PAW program VASP 6.6.1, and is in the meta-GGA r²SCAN unless it's under another method's name. The cell has 96 sites, on the lattice of r²SCAN in our DFT code, with one mean-value k-point, a cutoff of 500 eV and the PAW files Al, Hf_sv_GW, N_GW_new, O_GW_new and Zr_sv_GW. Its charge has a uniform background, and its forces no correction for that. Each run began with a rough one in PBEsol, from neutral atoms, whose mismatch in charge can set off a BRMIX warning there. The form and spin that it starts from were the lowest at this charge in HSE06, in a search of many sites, shapes and spins in our DFT code, on an earlier build, in which this charge is stable for some Fermi levels. That leaves out states whose carrier spreads into the host's bands. Such a search misses a lower form in about 4% of cases. r²SCAN relaxed that start, and moved each light atom (N#2 and Al#1) by ±0.02 Å along three axes. The other force constants began as the perfect supercell's in r²SCAN, with guessed springs for new bonds. Those that a local mode needs were then calculated, by further moves along it, until at least 95% of it lay along calculated moves. That analysis is by our own code. To compare methods, the screened hybrid HSE06 and the GGAs PBEsol and RPBE were each set to relax the defect in that cell, and to move it there along the highest of those modes, up to three (only the highest of a degenerate set), allowing for a small change in their shape. All keep that one lattice. Each method's own would change its values. There is no dispersion term, spin–orbit coupling, temperature or zero-point expansion of the lattice.", "lab_check": "For modes of heavier atoms, r²SCAN passed a check against 45 measured lines in semiconductors, with none in an oxide. It found no mode for one. Its harmonic values of the rest were 2.0% off on average and 9% at worst, and its changes between defects in one host were 8% off, with the right sign in 269 of the 270 that were over 3%. HSE06 was about 2% off, and PBEsol and RPBE 3 to 4% too low. Over both H and heavier atoms, 45 isotope shifts were 4.6% off. Most of the measured lines were read in abstracts, reviews and tables, and no mode in a gap of the host's bands was among them.", "known_error": "In 95 defects in oxides, nitrides and other crystals with wide gaps, a cell of about twice this size changed local modes by 0.5% on average and 2.6% at most, but for one that relaxed otherwise. A 2×2×2 k-mesh changed those of about 120 defects by 0.2% on average and 3% at most. Harder PAW files at 950 eV changed 115 defects' modes by 0.5% on average and 7% at most. Moving every atom changed three defects' by at most 0.2%. A mode near a band's edge can count as local in one cell and not in another, and one can be missed if it's weakly localised, above all in a gap, or if it lies mostly on a displaced neighbour. Under 1,000 cm⁻¹ HSE06's values, which come from its forces, are now and then rough. ", "definitions": "A local mode here lies outside the perfect crystal's phonon bands (over 1% above their top, or in a gap and 2.5% clear of them), and has at least 30% of its kinetic energy on the light atoms and their neighbours. The defect's other atoms may have modes of their own, which are given apart, and only where they were calculated and lie over 2% above the bands. The point group is that of the atoms within about 3 Å of the defect, to 0.05 Å. Modes that it makes degenerate are given as one, at their mean, since the cell's shape and its k-points can split them, and can lower the point group too. Wavenumbers are harmonic unless they're called anharmonic, and are for each element's commonest isotope. Whether a mode shows in infrared absorption or Raman scattering isn't calculated. A light atom's force constants and own wavenumbers are with every other atom held, along its three principal axes, and aren't lines of a spectrum. Its quartiles are those of the wavenumbers among which its kinetic energy along that axis is shared once all atoms move. Inside the host's bands these are rough, since they rest mostly on the perfect crystal's force constants, and are no sharp lines. A small v is a vacancy.", "structure_in_r²SCAN": {"shape": "One Al lies between the sites, with 5 O at 1.80 to 2.32 Å, 1 N at 1.96 Å, 1 Hf at 2.91 Å and 1 Zr at 2.93 Å. One N lies between the sites, with 2 O at 1.34 to 1.36 Å and 1 Al at 1.96 Å. A 3-fold site of O is empty, 2.85 Å from the Al and 1.84 Å from the N. Those two atoms are 1.96 Å apart.", "point_group": "C1", "atoms_Å": {"Al#1": "0.000 0.000 0.000", "N#2": "-0.647 -1.833 0.259", "O#3": "-1.790 -2.028 -0.417", "O#4": "-0.805 -2.106 1.580", "O#5": "1.223 0.075 1.315", "O#6": "-1.241 0.433 -1.255", "O#7": "1.404 0.025 -1.221", "O#8": "-1.329 0.449 1.277", "Hf#9": "0.182 1.387 -2.557", "Zr#10": "2.566 1.414 0.082"}, "largest_force_left_eV/Å": 0.008}, "electrons_in_r²SCAN": {"net_spin_μB": 1, "moments_in_the_atoms'_spheres_μB": {"N#2": 0.46, "O#3": 0.18, "O#4": 0.11}, "least_gap_within_one_spin_at_the_k_point_eV": 2.42, "energies_of_other_net_spins_above_it_unrelaxed_eV": {"3 μB": 4.61}}, "top_of_the_host's_phonon_bands_in_r²SCAN": "784 cm⁻¹, from the force constants of a perfect cell of 144 sites. Those lack the long-range field of the longest longitudinal optical waves, which may lie higher, or in a gap. Without that field a gap among the optical bands can also close, and a mode in it then isn't listed.", "local_modes": [{"r²SCAN_wavenumber_cm⁻¹": 1156, "degeneracy": 1, "lies": "48% above the host's phonon bands", "shares_of_its_kinetic_energy": {"N#2": 0.59, "O#3": 0.26, "O#4": 0.14}, "moves_for_a_longest_of_1": {"Al#1": "-0.02 -0.08 0.01", "N#2": "0.85 0.44 -0.28", "O#3": "-0.57 -0.20 -0.16", "O#4": "-0.17 -0.13 0.41"}, "changes_of_bonds_with_those_moves": {"N#2–O#3": 1.25, "N#2–O#4": 0.9, "Al#1–N#2": -0.81}, "isotopes_in_r²SCAN": [{"change": "¹⁵N in place of ¹⁴N at N#2", "wavenumber_cm⁻¹": 1134, "shift_cm⁻¹": -22.7}], "by_method_cm⁻¹": {"r²SCAN": 1156, "HSE06": 1237, "PBEsol": 1137, "RPBE": 1113}, "methods'_range_as_%_of_their_mean": 10.6}, {"r²SCAN_wavenumber_cm⁻¹": 932, "degeneracy": 1, "lies": "19% above the host's phonon bands", "motion": "N#2 moves to and fro between O#3 and O#4, lengthening one distance as it shortens the other: an asymmetric stretch.", "shares_of_its_kinetic_energy": {"N#2": 0.59, "O#4": 0.21, "O#3": 0.14}, "moves_for_a_longest_of_1": {"Al#1": "-0.04 -0.01 -0.06", "N#2": "-0.34 0.11 -0.94", "O#3": "0.36 0.06 0.28", "O#4": "-0.07 -0.16 0.52", "O#6": "0.05 0.03 0.03", "O#8": "0.01 -0.02 0.05"}, "changes_of_bonds_with_those_moves": {"N#2–O#3": -1.2, "N#2–O#4": 1.44, "Al#1–N#2": -0.13, "Al#1–O#5": 0.11, "Al#1–O#6": -0.11}, "isotopes_in_r²SCAN": [{"change": "¹⁵N in place of ¹⁴N at N#2", "wavenumber_cm⁻¹": 914, "shift_cm⁻¹": -18.4}], "by_method_cm⁻¹": {"r²SCAN": 932, "HSE06": 1043, "PBEsol": 945, "RPBE": 904}, "methods'_range_as_%_of_their_mean": 14.6}], "light_atoms_in_r²SCAN": [{"atom": "N#2", "neighbours_Å": {"O#3": 1.342, "O#4": 1.358, "Al#1": 1.961}, "principal_axes": [{"axis": "0.83 0.48 -0.30", "force_constant_eV/Å²": 45.2, "own_wavenumber_cm⁻¹": 937, "quartiles_cm⁻¹": [520, 1160, 1160]}, {"axis": "0.38 -0.08 0.92", "force_constant_eV/Å²": 28.9, "own_wavenumber_cm⁻¹": 749, "quartiles_cm⁻¹": [280, 930, 930]}, {"axis": "0.41 -0.88 -0.25", "force_constant_eV/Å²": 8.89, "own_wavenumber_cm⁻¹": 416, "quartiles_cm⁻¹": [310, 410, 490]}]}, {"atom": "Al#1", "neighbours_Å": {"O#5": 1.797, "O#6": 1.817, "O#7": 1.861, "O#8": 1.897, "N#2": 1.961, "Hf#9": 2.915, "Zr#10": 2.931}, "principal_axes": [{"axis": "-0.69 -0.03 -0.72", "force_constant_eV/Å²": 31.6, "own_wavenumber_cm⁻¹": 564, "quartiles_cm⁻¹": [380, 530, 700]}, {"axis": "-0.70 -0.21 0.68", "force_constant_eV/Å²": 21.9, "own_wavenumber_cm⁻¹": 470, "quartiles_cm⁻¹": [390, 440, 520]}, {"axis": "0.17 -0.98 -0.13", "force_constant_eV/Å²": 13.4, "own_wavenumber_cm⁻¹": 368, "quartiles_cm⁻¹": [180, 330, 450]}]}], "bonds_by_method_Å": {"mean from N#2 to O#3 and O#4": {"r²SCAN": 1.35, "HSE06": 1.332, "PBEsol": 1.348, "RPBE": 1.361}, "mean from Al#1 to O#5, O#6 and O#7": {"r²SCAN": 1.825, "HSE06": 1.826, "PBEsol": 1.836, "RPBE": 1.833}}, "host_crystal": {"primitive_cell_Å": ["0.0000 5.0511 0.0000", "-0.0077 0.0000 5.0781", "5.2654 0.0000 -0.0080"], "supercell_matrices": {"96 sites": [[0, 0, 2], [1, 2, 0], [-2, 0, 1]]}}, "run_times": ["r²SCAN relaxation, force constants and local modes, in VASP, in the small cell (96 atoms): 8,233 s on 32 vCPUs (Intel Xeon).", "HSE06 relaxation and displacements, in VASP, in the small cell (96 atoms): 16,063 s on 32 vCPUs (Intel Xeon).", "PBEsol relaxation and displacements, in VASP, in the small cell (96 atoms): 2,117 s on 16 vCPUs (AMD EPYC).", "RPBE relaxation and displacements, in VASP, in the small cell (96 atoms): 2,790 s on 16 vCPUs (Intel Xeon).", "r²SCAN single point at another spin, in VASP, in the small cell (96 atoms): 495 s on 16 vCPUs (Intel Xeon)."]}